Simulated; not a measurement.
{"series": "Adsorption of MgCp2 on β-Si₃N₄(0001)", "what_changes": "how the surface is ended", "about": "These values are gathered from the members' own records, and the series may have further members that aren't given here. A pair of members is compared in the methods that have both. The methods disagree on it if two put it in opposite orders, each by more than any stated margin, and it's otherwise too close to tell if one is within that margin. Signs are counted likewise. A percentage is null where the mean size is within the margin. Agreement between methods doesn't show that they're right.", "quantities": [{"quantity": "adsorption energy, in eV", "methods_and_checks": ["Plane-wave PAW DFT, with one adsorbate in a periodic slab's cell. A learned potential proposed the poses, r²SCAN+rVV10 relaxed the best, and the other functionals took its lowest structure, which they relaxed again on metals and left as it was elsewhere, so another form may be lower in them. Each value is for the lowest structure found in which the adsorbate stays whole, counted from the clean slab and the free adsorbate, and is negative for binding. A member that reacted in every start, or in effect in its lowest structure, is missing. Reactions weren't searched for and no barrier was calculated, so a member with no remark on a lower product may be only metastable too. Members can also differ in their cell, as each one's coverage shows, and unlike surfaces in their slab's thickness and in how fully they're ended."], "members": [{"member": "β-Si₃N₄(0001) with 6.0 F and 6.0 NH per nm²", "note": "0.7 per nm²; no bond to the surface; its class is unchecked against measurements", "r²SCAN+rVV10": -0.53, "rev-vdW-DF2": -0.42, "RPBE-D3": -0.46, "HSE06-D3": -0.56, "ωB97M-V": -0.58}, {"member": "β-Si₃N₄(0001) with 6.0 NH₂ and 6.0 NH per nm²", "note": "0.7 per nm²; Mg bonded to the surface's N at 2.17 Å, with 3 Mg–C bonds much stretched; its class is unchecked against measurements; its own record has a doubt", "r²SCAN+rVV10": -0.73, "rev-vdW-DF2": -0.61, "RPBE-D3": -0.9, "HSE06-D3": -0.85, "ωB97M-V": -0.81}, {"member": "β-Si₃N₄(0001) with 6.0 OH and 6.0 NH per nm²", "note": "0.7 per nm²; Mg bonded to the surface's O at 2.17 Å; counted from a metastable form of the clean slab; its class is unchecked against measurements", "r²SCAN+rVV10": -0.62, "rev-vdW-DF2": -0.45, "RPBE-D3": -0.5, "HSE06-D3": -0.65, "ωB97M-V": -0.73}], "agreement": {"margin": 0.05, "all methods": {"on_each_member's_sign": {"agree": 3, "disagree": 0}, "on_each_pair's_order": {"agree": 2, "disagree": 0, "too_close_to_tell": 1}}, "rev-vdW-DF2 against r²SCAN+rVV10": {"on_each_member's_sign": {"agree": 3, "disagree": 0}, "on_each_pair's_order": {"agree": 2, "disagree": 0, "too_close_to_tell": 1}, "mean_difference": 0.133, "mean_absolute_difference_as_percent_of_the_mean_size": 21.3, "mean_absolute_difference_in_changes_between_members_as_percent_of_their_mean_size": 30.0}, "RPBE-D3 against r²SCAN+rVV10": {"on_each_member's_sign": {"agree": 3, "disagree": 0}, "on_each_pair's_order": {"agree": 2, "disagree": 0, "too_close_to_tell": 1}, "mean_difference": 0.00667, "mean_absolute_difference_as_percent_of_the_mean_size": 19.1, "mean_absolute_difference_in_changes_between_members_as_percent_of_their_mean_size": 145.0}, "HSE06-D3 against r²SCAN+rVV10": {"on_each_member's_sign": {"agree": 3, "disagree": 0}, "on_each_pair's_order": {"agree": 3, "disagree": 0}, "mean_difference": -0.06, "mean_absolute_difference_as_percent_of_the_mean_size": 9.6, "mean_absolute_difference_in_changes_between_members_as_percent_of_their_mean_size": 45.0}, "ωB97M-V against r²SCAN+rVV10": {"on_each_member's_sign": {"agree": 3, "disagree": 0}, "on_each_pair's_order": {"agree": 3, "disagree": 0}, "mean_difference": -0.08, "mean_absolute_difference_as_percent_of_the_mean_size": 12.8, "mean_absolute_difference_in_changes_between_members_as_percent_of_their_mean_size": 30.0}}}]}